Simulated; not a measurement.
{"material": "amorphous Si₇₇Y₁₈La₅ oxide", "family": "silicate, aluminate and oxynitride glasses", "design": {"Al": 0, "Mg": 0, "Sr": 0, "La": 5, "Y": 18, "Sc": 0, "Ta": 0, "Ti": 0, "nitrogen": 0}, "nominal_atomic_percent": {"Si": 26.69, "Y": 6.24, "La": 1.73, "O": 65.34}, "method": "One small cell of this glass, which a learned potential quenched from the melt. r²SCAN in the DFT code relaxed the atoms without spin, in a cell whose volume the potential had set, and HSE06 was run on the result. A gap lies between a cell's highest filled and lowest empty levels at Γ, so tail and defect states count. The formation energy is from the elements' crystals and O₂ and N₂ molecules, with no correction. The quench is many orders of magnitude faster than any real melt's, and the glass has no hydrogen or pores, so a deposited film may be denser or lighter. This composition may crystallise or unmix when it is really melted.", "check_against_measurements": "None of these values has been checked against measurements.", "atoms_in_the_cell": {"La": 1, "O": 51, "Si": 21, "Y": 5}, "shows_crystalline_order": false, "formation_energy_ev_per_atom": -3.088, "r2scan_gap_ev": 4.573, "hse06_gap_ev": 5.633, "relaxation": {"converged": true, "steps": 9, "energy_change_ev": -0.09, "largest_force_left_ev_per_angstrom": 0.079}, "structure_from_the_learned_potential": {"cubic_cell_side_angstrom": 10.46, "positions_angstrom": {"La": [[1.931, 8.442, 3.931]], "O": [[8.66, 1.073, 4.74], [9.355, 5.644, 1.603], [1.873, 8.229, 6.161], [1.763, 2.541, 0.674], [2.01, 0.076, 0.245], [8.146, 3.619, 0.371], [9.059, 7.904, 8.719], [9.708, 5.454, 4.276], [0.807, 6.609, 7.992], [9.073, 5.877, 6.83], [4.153, 7.036, 3.447], [0.672, 3.961, 2.608], [1.962, 1.805, 3.34], [6.383, 7.324, 4.765], [6.521, 1.843, 6.086], [1.078, 1.932, 7.776], [8.48, 3.6, 5.608], [0.303, 8.557, 0.186], [3.92, 1.148, 6.328], [5.457, 5.597, 8.421], [9.62, 5.305, 9.364], [2.131, 5.237, 10.162], [5.8, 4.85, 3.827], [10.16, 9.608, 3.715], [3.821, 4.159, 2.312], [6.49, 1.65, 10.295], [3.249, 4.144, 7.421], [5.172, 9.837, 0.045], [8.887, 1.686, 7.32], [2.174, 8.728, 8.868], [3.915, 1.558, 9.535], [8.265, 9.043, 5.435], [4.954, 6.705, 0.522], [3.618, 10.096, 3.434], [0.057, 10.446, 6.26], [1.167, 6.49, 2.796], [5.592, 4.14, 0.013], [2.76, 8.243, 1.153], [8.401, 9.567, 0.357], [3.902, 1.365, 1.592], [4.451, 2.323, 3.961], [4.596, 5.714, 5.844], [10.083, 1.592, 1.984], [7.363, 6.072, 10.289], [10.038, 10.373, 8.862], [6.318, 2.887, 2.191], [0.593, 4.158, 6.27], [3.347, 6.777, 7.801], [5.767, 9.782, 5.651], [5.752, 0.352, 8.082], [6.796, 9.386, 3.165]], "Si": [[8.633, 5.165, 0.241], [5.785, 5.705, 10.023], [5.433, 0.672, 6.52], [9.634, 4.752, 5.746], [9.497, 9.121, 9.754], [3.518, 1.219, 3.153], [5.202, 6.247, 4.447], [10.427, 5.409, 2.826], [2.041, 7.669, 7.64], [6.626, 3.051, 0.599], [0.945, 2.449, 2.139], [10.291, 0.9, 7.629], [1.872, 8.95, 10.446], [2.896, 1.401, 0.314], [9.652, 6.515, 8.195], [5.098, 3.59, 3.058], [4.193, 5.492, 7.388], [8.096, 2.087, 5.948], [6.773, 8.903, 4.737], [5.353, 0.676, 9.598], [9.451, 10.101, 5.082]], "Y": [[4.967, 8.694, 1.764], [2.969, 5.884, 1.434], [8.652, 0.059, 2.201], [2.441, 2.583, 6.069], [1.292, 4.219, 8.678]]}}, "structure_relaxed_by_dft": {"cubic_cell_side_angstrom": 10.46, "positions_angstrom": {"La": [[1.934, 8.452, 3.95]], "O": [[8.668, 1.07, 4.766], [9.371, 5.65, 1.574], [1.888, 8.183, 6.164], [1.773, 2.524, 0.706], [2.017, 0.068, 0.253], [8.148, 3.631, 0.36], [9.088, 7.898, 8.714], [9.686, 5.468, 4.257], [0.829, 6.577, 7.988], [9.085, 5.869, 6.821], [4.154, 7.029, 3.433], [0.655, 3.958, 2.608], [1.988, 1.821, 3.367], [6.366, 7.33, 4.786], [6.513, 1.859, 6.087], [1.073, 1.907, 7.797], [8.444, 3.618, 5.587], [0.32, 8.548, 0.192], [3.902, 1.177, 6.301], [5.478, 5.585, 8.393], [9.629, 5.295, 9.353], [2.128, 5.219, 10.184], [5.803, 4.857, 3.828], [10.141, 9.598, 3.752], [3.838, 4.145, 2.293], [6.485, 1.677, 10.254], [3.236, 4.162, 7.444], [5.178, 9.874, 0.032], [8.894, 1.698, 7.321], [2.161, 8.735, 8.857], [3.896, 1.576, 9.539], [8.235, 9.052, 5.469], [4.952, 6.711, 0.485], [3.608, 10.097, 3.445], [0.039, 10.409, 6.292], [1.158, 6.496, 2.789], [5.589, 4.176, 0.018], [2.777, 8.235, 1.14], [8.403, 9.52, 0.377], [3.918, 1.358, 1.599], [4.514, 2.306, 3.943], [4.551, 5.723, 5.831], [10.108, 1.555, 2.014], [7.368, 6.086, 10.266], [10.019, 10.378, 8.895], [6.334, 2.905, 2.165], [0.573, 4.12, 6.2], [3.362, 6.774, 7.855], [5.737, 9.812, 5.622], [5.731, 0.37, 8.061], [6.804, 9.382, 3.172]], "Si": [[8.633, 5.173, 0.221], [5.788, 5.719, 9.995], [5.416, 0.692, 6.499], [9.623, 4.745, 5.72], [9.508, 9.103, 9.771], [3.547, 1.219, 3.164], [5.195, 6.253, 4.441], [10.425, 5.415, 2.816], [2.056, 7.654, 7.654], [6.618, 3.075, 0.573], [0.952, 2.438, 2.161], [10.28, 0.889, 7.641], [1.886, 8.947, 10.445], [2.904, 1.394, 0.338], [9.675, 6.503, 8.18], [5.113, 3.595, 3.043], [4.196, 5.501, 7.388], [8.095, 2.094, 5.955], [6.759, 8.907, 4.748], [5.332, 0.712, 9.58], [9.427, 10.091, 5.116]], "Y": [[4.97, 8.682, 1.716], [2.982, 5.889, 1.46], [8.656, 0.029, 2.229], [2.399, 2.608, 6.093], [1.304, 4.22, 8.717]]}}, "run_times": ["a learned potential's quench at 7 K/ps in LAMMPS, 4 melts to a run, 4 runs (401 atoms): 3,511 to 3,870 s each on 4 vCPUs (AMD EPYC).", "a learned potential's quench of 6 small cells in LAMMPS (81 atoms): 211 s on 4 vCPUs (AMD EPYC).", "r²SCAN relaxation, 6 runs (78 to 83 atoms): 46 to 171 s each on 16 vCPUs (Intel Xeon).", "r²SCAN single point, 6 runs (78 to 83 atoms): 8 to 23 s each on 16 vCPUs (Intel Xeon).", "HSE06 single point, 6 runs (78 to 83 atoms): 23 to 37 s each on 16 vCPUs (Intel Xeon)."]}